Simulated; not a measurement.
{"formula": "Ce2ONSe", "space_group": "P3m1", "property": "magnetic ground state among collinear orders", "method": {"name": "r²SCAN", "program": "dft", "known_error": "On compounds of Ce, Yb and the actinides in our tests, it told rightly whether a magnet has a net moment or is an antiferromagnet in 29 of 41, and gave moments to 30 of 43 that have no magnetic order. Its competing phases and elements may have used any of our builds. Put on one zero, their energies agreed within 0.13 meV per atom in nine of ten, but about one magnetic run in fifty ended in another state."}, "notes": ["The moments are spins alone, and a site's is that within a sphere whose radius is about 0.4 of its atom's shortest bond.", "A label such as Ce1 counts that element's sites, in the structure's order.", "The polarisation is averaged over about 0.1 eV.", "r²SCAN leaves the 4f electron of trivalent Ce at the Fermi level, which can make an insulator a metal. A partly filled 4f shell has several states in r²SCAN, and a calculation can end in one that is up to 0.1 eV per atom above the lowest.", "r²SCAN can give a metal moments that are too large, or that the real one lacks, and can choose the wrong order.", "The moment on Ce is the spin alone, without the orbital moment, which opposes the spin and is usually larger."], "caution": "Some of these results are doubtful; see the notes after them.", "structure": {"cell": {"a": 3.974, "c": 7.009}, "sites": [["Ce", "1a", 0, 0, 0], ["Ce", "1b", "1/3", "2/3", 0.4104], ["O", "1a", 0, 0, 0.335], ["N", "1b", "1/3", "2/3", 0.0858], ["Se", "1c", "2/3", "1/3", 0.7038]], "relaxed_in": "r²SCAN", "starting_structure": "a guess, made by putting other elements into another crystal's structure, and relaxing or resizing it with learned potentials"}, "values": {"magnetic_order": "ferromagnetic", "kind_of_order_is_decided_in_this_method": false, "net_moment_μB_per_formula_unit": 1.0, "magnetisation_T": 0.12, "site_moments_μB": {"Ce1": 0.4, "Ce2": 0.59, "N": -0.06, "Se": -0.03}, "spin_polarisation_at_fermi_level_percent": 100, "whole_band_gap_of_the_insulating_spin_eV": 2.07, "list_of_orders": [{"order": "parallel spins", "energy_meV_per_magnetic_atom": 0}, {"order": "spins opposed in none of the Ce1–Ce2 pairs at 3.68 Å, all at 4.73 Å and all at 6.18 Å", "energy_meV_per_magnetic_atom": 1.1}, {"order": "spins opposed in 1/3 of the Ce1–Ce2 pairs at 3.68 Å, 2/3 at 4.73 Å and none at 6.18 Å", "energy_meV_per_magnetic_atom": 6.4}, {"order": "spins opposed in 1/3 of the Ce1–Ce2 pairs at 3.68 Å, 1/3 at 4.73 Å and all at 6.18 Å", "energy_meV_per_magnetic_atom": 6.5}]}, "ground_state": {"method": "r²SCAN", "program": "dft", "energy_above_hull_meV_per_atom": 0}, "notes_on_the_results": {"notes": ["By their coarse meshes of k-points, the list's energies can be several meV off.", "The magnetic order is undecided, since the lowest states are too close to rank with confidence. One of them has opposed spins and no net moment, and the values are for another. The pairs that Se bridges at over 140° are Ce–Se–Ce at 6.18 Å (180°).", "This is the lowest state found from 15 collinear starts. The list's distances and energies, per Ce, are from rougher runs with fewer k-points, on the structure relaxed from parallel spins. With the full k-points, and relaxed only where that promised a gain, the best other state lies 1.1 meV per Ce higher. The list leaves out further states, from +9.1 up.", "It is a half-metal, with its gap in the minority spin."]}}